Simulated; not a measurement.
{"material": "C2/m Ta₂Te₃(20-1) on P4₂/nmc HfO₂(100)", "family": "metals on semiconductors and insulators", "design": {"substrate": "HfO2 P4_2/nmc", "film": "Ta2Te3", "fit": 1}, "method": "One abrupt interface between two stoichiometric slabs in vacuum, at 0 K, with the film strained to the substrate. Indices are on the axes of each space group's standard setting. Each crystal was relaxed beforehand in r²SCAN+rVV10 in VASP. The learned potential PET-MAD ranked its faces and endings, and with D3 chose the arrangement, and but for magnetic metals and some other magnets set the film's thinning and inner displacements and each slab's far face, which DFT holds as they are. r²SCAN+rVV10 in our DFT code (PAW, 480 eV, dipole correction) relaxed up to 6 Å on each side of the interface, and the same atoms of each slab alone, for up to three pairs of endings. The values are those of the pair with the highest work of separation less the cost of its two cuts, which is the potential's less what the bare slabs gain in DFT. Band edges are those of the unstrained bulk crystals in HSE06, plus any spin–orbit shift from r²SCAN in VASP, lined up by the atoms' potentials in each slab's middle, and followed to the interface along any field there.", "check_against_measurements": {"summary": "The barriers were compared with published measurements on 249 pairs, whatever face was measured and with a pair's two barriers related by its measured gap, and were 0.45 eV off for electrons and 0.53 for holes (root mean square), with the largest misses on wide gaps. Their differences between two substrates under one metal beat predicting none, though for electrons only narrowly without the gaps of over 5 eV, but those between two metals on one substrate didn't: they were 0.44 eV off against 0.38, though 70% of those measured at 0.2 eV or more had the right sign. The works were compared with those of 62 pairs, mostly from liquid drops on ceramics or glass and then raised by 28% (the median by which the solid metals' calculated surface energies exceed their liquids' measured surface tensions), and were 0.76 J/m² too high on average, most of all on nitrides, SiC and diamond, and their differences were worse than predicting none (1.04 against 0.54 J/m²). The dipole is unchecked. Where two metals' barriers were calculated to differ by 0.65 eV or more, the measured difference was typically a third of that, so a ranking of metals is the calculation's, and may not hold in real contacts. The 25 electron barriers that were calculated at 0.6 eV or less, with 1.5 eV or more for holes, were 0.5 eV too low on average. About a fifth of the library was added after this comparison: most of its magnets, ordered alloys and semimetals, every crystal of over 24 atoms, and those with Pr, Nd or a noble gas. Eleven electron barriers with those metals, seven of them Cr's, were then 0.77 eV off, or 0.43 without Cr on BN, which was 2.2 eV too low. Three more were stopped unfinished.", "properties": {"electron barrier": {"bar": "missed, with an error in a change of substrate of 0.63 eV, against a bar of 0.40 and 1.31 for predicting no change", "least_change_taken_as_resolved": "0.65 eV"}, "hole barrier": {"bar": "missed, with an error in a change of substrate of 0.80 eV, against a bar of 0.40 and 1.71 for predicting no change", "least_change_taken_as_resolved": "0.8 eV"}}, "failed": {"a barrier's change between two metals on one substrate": "an error of 0.44 eV, against a bar of 0.40 and 0.38 for predicting no change", "work of separation": "an error in a change of 1.04 J/m², against a bar of 0.45 and 0.54 for predicting no change"}}, "known_limit": "Against measurements of liquid metals on crystals with a gap, this method's works of separation did worse than predicting no change. They are those of ideal, clean faces, and can be many times the measured ones, above all on diamond, SiC and nitrides.", "warnings": ["Nothing tests how far the two crystals would react in time, or whether this interface could be grown. Other faces, endings or oxygen contents can give very different values."], "substrate": {"formula": "HfO2", "space_group": "P4_2/nmc", "lattice_lengths_A": [3.564, 3.564, 5.152], "face": "(100)", "cells_in_the_ending": 1, "outer_planes_before_relaxing": "HfO₂, HfO₂ at 1.8 Å", "on_the_relaxed_bare_face": "each element's outermost atom lies at a depth of 0.0 Å for O and 0.3 Å for Hf", "hse06_gap_eV": 6.3, "r2scan_rvv10_gap_without_spin_orbit_coupling_eV": 5.16, "spin_orbit_coupling_included": true, "bare_ionisation_energy_eV": 7.19, "bare_electron_affinity_eV": 0.88}, "film": {"formula": "Ta2Te3", "space_group": "C2/m", "lattice_lengths_A": [14.65, 3.519, 12.299], "face": "(20-1)", "cells_in_the_ending": 1, "outer_planes_before_relaxing": "Te, Te₂ at 0.8 Å, Ta at 1.9 Å, Ta at 2.3 Å", "on_the_relaxed_bare_face": "each element's outermost atom lies at a depth of 0.0 Å for Te and 2.0 Å for Ta", "note": "The lattice lengths are the unstrained crystal's, and the bare levels the strained film's.", "bare_work_function_eV": 4.85}, "fit": "2 cells of Ta₂Te₃(20-1) on 4 of HfO₂(100), with [010] along [010], in 73.5 Å² and 172 atoms; the film is strained by +1.3% and +0.3% in the plane and −0.7% along its normal", "values": {"electron_barrier_eV": 4.11, "hole_barrier_eV": 2.19, "work_of_separation_J_per_m2": 0.42, "shortest_distance_across_A": 2.92, "interface_dipole_eV": -0.14}, "standard_errors": {}, "definitions": {"electron_barrier_eV": "The substrate's conduction edge less the Fermi level.", "hole_barrier_eV": "The Fermi level less the substrate's valence edge.", "work_of_separation_J_per_m2": "The energy to part the interface into two relaxed slabs, with the film still strained.", "shortest_distance_across_A": "The shortest distance between an atom of the substrate and one of the film.", "interface_dipole_eV": "How far joining raises the film's levels against the substrate's, from where a common vacuum level puts them."}, "search": ["the learned potential PET-MAD, with D3's dispersion, relaxed 32 placings, and has a work of separation of 0.52 J/m² for this one", "HfO₂ ends, before relaxing and in one cell of its face, in HfO₂, HfO₂ at 1.8 Å", "Ta₂Te₃ ends, before relaxing and in one cell of its face, in Te, Te₂ at 0.8 Å, Ta at 1.9 Å, Ta at 2.3 Å"], "other_endings": [], "bonding": "shortest distance across 2.92 Å (Te–O, the film's atom first); contacts within 1.17 times their covalent radii and 0.7 Å of both atoms' shortest: Te–Hf 4.1 per nm² at 3.27–3.66 Å", "structure": {"cell_A": [[3.564, 0.0, 0.0], [0.0, 20.609, 0.0], [0.0, 0.0, 46.08]], "symbols": "Hf O O Hf O O Hf O O Hf O O Hf O O Hf O O Hf O O Hf O O Hf O O Hf O O Hf O O Hf O O Hf O O Hf O O Hf O O Hf O O Hf O O Hf O O Hf O O Hf O O Hf O O Hf O O Hf O O Hf O O Hf O O Hf O O Hf O O Hf O O Hf O O Hf O O Hf O O Hf O O Hf O O Hf O O Hf O O Hf O O Hf O O Hf O O Hf O O Hf O O Hf O O Hf O O Hf O O Hf O O Te Te Te Ta Ta Ta Ta Te Te Te Te Te Te Ta Ta Ta Ta Te Te Te Te Te Te Ta Ta Ta Ta Te Te Te Te Te Te Ta Ta Ta Ta Te Te Te", "substrate_atoms": 132, "positions_from_the_learned_potential_A": [[3.56, 2.05, 7.01], [1.78, 0.91, 6.67], [1.78, 3.34, 6.73], [1.78, 20.13, 8.27], [0.0, 0.69, 8.52], [3.56, 3.31, 8.57], [0.0, 2.52, 10.5], [1.78, 1.57, 10.49], [1.78, 4.14, 10.33], [1.78, 0.0, 12.17], [0.0, 1.04, 12.17], [0.0, 3.61, 12.17], [0.0, 2.58, 13.96], [1.78, 1.54, 13.96], [1.78, 4.11, 13.96], [1.78, 0.0, 15.74], [0.0, 1.04, 15.74], [0.0, 3.61, 15.74], [0.0, 2.58, 17.52], [1.78, 1.54, 17.52], [1.78, 4.11, 17.52], [1.78, 0.0, 19.3], [0.0, 1.04, 19.3], [0.0, 3.61, 19.3], [3.56, 2.52, 20.98], [1.78, 1.57, 20.98], [1.75, 4.15, 21.1], [1.74, 20.21, 23.22], [3.53, 0.76, 22.95], [3.51, 3.39, 22.85], [3.53, 2.17, 24.46], [1.73, 1.03, 24.78], [1.7, 3.47, 24.62], [3.56, 7.2, 7.01], [1.78, 6.06, 6.67], [1.78, 8.49, 6.73], [1.78, 4.68, 8.27], [0.0, 5.85, 8.52], [3.56, 8.47, 8.57], [0.0, 7.67, 10.5], [1.78, 6.72, 10.49], [1.78, 9.29, 10.33], [1.78, 5.15, 12.17], [0.0, 6.19, 12.17], [0.0, 8.77, 12.17], [0.0, 7.73, 13.96], [1.78, 6.69, 13.96], [1.78, 9.27, 13.96], [1.78, 5.15, 15.74], [0.0, 6.19, 15.74], [0.0, 8.77, 15.74], [0.0, 7.73, 17.52], [1.78, 6.69, 17.52], [1.78, 9.27, 17.52], [1.78, 5.15, 19.3], [0.0, 6.19, 19.3], [0.0, 8.77, 19.3], [0.01, 7.7, 21.01], [1.79, 6.73, 21.01], [1.8, 9.3, 21.15], [1.78, 4.8, 23.11], [0.02, 5.95, 22.93], [0.03, 8.53, 22.93], [0.04, 7.28, 24.52], [1.83, 6.15, 24.75], [1.82, 8.6, 24.78], [3.56, 12.35, 7.01], [1.78, 11.22, 6.67], [1.78, 13.65, 6.73], [1.78, 9.83, 8.27], [0.0, 11.0, 8.52], [3.56, 13.62, 8.57], [0.0, 12.83, 10.5], [1.78, 11.87, 10.49], [1.78, 14.44, 10.33], [1.78, 10.3, 12.17], [0.0, 11.34, 12.17], [0.0, 13.92, 12.17], [0.0, 12.88, 13.96], [1.78, 11.84, 13.96], [1.78, 14.42, 13.96], [1.78, 10.3, 15.74], [0.0, 11.34, 15.74], [0.0, 13.92, 15.74], [0.0, 12.88, 17.52], [1.78, 11.84, 17.52], [1.78, 14.42, 17.52], [1.78, 10.3, 19.3], [0.0, 11.34, 19.3], [0.0, 13.92, 19.3], [0.01, 12.83, 20.98], [1.79, 11.88, 20.98], [1.81, 14.45, 21.11], [1.82, 9.9, 23.21], [0.03, 11.06, 22.95], [0.05, 13.7, 22.85], [0.03, 12.47, 24.46], [1.83, 11.33, 24.78], [1.87, 13.78, 24.62], [3.56, 17.5, 7.01], [1.78, 16.37, 6.67], [1.78, 18.8, 6.73], [1.78, 14.98, 8.27], [0.0, 16.15, 8.52], [3.56, 18.77, 8.57], [0.0, 17.98, 10.5], [1.78, 17.02, 10.49], [1.78, 19.59, 10.33], [1.78, 15.46, 12.17], [0.0, 16.5, 12.17], [0.0, 19.07, 12.17], [0.0, 18.03, 13.96], [1.78, 16.99, 13.96], [1.78, 19.57, 13.96], [1.78, 15.46, 15.74], [0.0, 16.5, 15.74], [0.0, 19.07, 15.74], [0.0, 18.03, 17.52], [1.78, 16.99, 17.52], [1.78, 19.57, 17.52], [1.78, 15.46, 19.3], [0.0, 16.5, 19.3], [0.0, 19.07, 19.3], [0.0, 18.0, 21.01], [1.78, 17.03, 21.01], [1.75, 19.6, 21.15], [1.78, 15.1, 23.11], [3.55, 16.25, 22.93], [3.53, 18.83, 22.94], [3.52, 17.58, 24.53], [1.73, 16.45, 24.75], [1.74, 18.91, 24.78], [0.9, 9.84, 39.41], [2.68, 6.55, 38.66], [2.69, 13.43, 38.59], [2.68, 10.81, 37.48], [0.89, 8.23, 37.13], [2.68, 15.59, 36.77], [0.9, 13.01, 36.47], [0.9, 10.4, 35.36], [2.67, 6.97, 35.24], [2.68, 13.94, 34.54], [2.68, 9.46, 32.11], [2.7, 16.47, 31.35], [0.86, 13.08, 31.35], [0.86, 10.41, 30.18], [2.63, 7.86, 29.83], [0.91, 15.22, 29.47], [2.63, 12.59, 29.28], [2.65, 10.03, 28.03], [0.81, 6.62, 27.91], [0.83, 13.49, 27.34], [2.68, 20.15, 39.41], [0.89, 16.85, 38.66], [0.9, 3.13, 38.59], [0.9, 0.5, 37.48], [2.67, 18.53, 37.13], [0.9, 5.29, 36.77], [2.68, 2.71, 36.47], [2.68, 0.1, 35.36], [0.89, 17.28, 35.24], [0.9, 3.64, 34.54], [0.9, 19.77, 32.11], [0.87, 6.17, 31.35], [2.73, 2.77, 31.35], [2.71, 0.1, 30.18], [0.94, 18.17, 29.83], [2.67, 4.91, 29.47], [0.95, 2.28, 29.28], [0.93, 20.34, 28.03], [2.76, 16.92, 27.91], [2.75, 3.18, 27.35]], "relaxed_positions_A": [[3.56, 2.05, 7.01], [1.78, 0.91, 6.67], [1.78, 3.34, 6.73], [1.78, 20.13, 8.27], [0.0, 0.69, 8.52], [3.56, 3.31, 8.57], [0.0, 2.52, 10.5], [1.78, 1.57, 10.49], [1.78, 4.14, 10.33], [1.78, 0.0, 12.17], [0.0, 1.04, 12.17], [0.0, 3.61, 12.17], [0.0, 2.58, 13.96], [1.78, 1.54, 13.96], [1.78, 4.11, 13.96], [1.78, 0.0, 15.74], [0.0, 1.04, 15.74], [0.0, 3.61, 15.74], [0.0, 2.58, 17.52], [1.78, 1.54, 17.52], [1.78, 4.11, 17.52], [1.78, 0.0, 19.3], [0.0, 1.04, 19.3], [0.0, 3.61, 19.3], [3.56, 2.51, 20.97], [1.78, 1.56, 20.98], [1.76, 4.13, 21.11], [1.76, 20.16, 23.21], [3.54, 0.72, 22.94], [3.52, 3.36, 22.87], [3.53, 2.1, 24.43], [1.75, 0.96, 24.79], [1.71, 3.39, 24.64], [3.56, 7.2, 7.01], [1.78, 6.06, 6.67], [1.78, 8.49, 6.73], [1.78, 4.68, 8.27], [0.0, 5.85, 8.52], [3.56, 8.47, 8.57], [0.0, 7.67, 10.5], [1.78, 6.72, 10.49], [1.78, 9.29, 10.33], [1.78, 5.15, 12.17], [0.0, 6.19, 12.17], [0.0, 8.77, 12.17], [0.0, 7.73, 13.96], [1.78, 6.69, 13.96], [1.78, 9.27, 13.96], [1.78, 5.15, 15.74], [0.0, 6.19, 15.74], [0.0, 8.77, 15.74], [0.0, 7.73, 17.52], [1.78, 6.69, 17.52], [1.78, 9.27, 17.52], [1.78, 5.15, 19.3], [0.0, 6.19, 19.3], [0.0, 8.77, 19.3], [-0.0, 7.68, 21.0], [1.78, 6.71, 21.0], [1.8, 9.28, 21.15], [1.77, 4.74, 23.12], [0.0, 5.9, 22.93], [0.02, 8.5, 22.93], [0.03, 7.22, 24.49], [1.81, 6.08, 24.77], [1.81, 8.53, 24.77], [3.56, 12.35, 7.01], [1.78, 11.22, 6.67], [1.78, 13.65, 6.73], [1.78, 9.83, 8.27], [0.0, 11.0, 8.52], [3.56, 13.62, 8.57], [0.0, 12.83, 10.5], [1.78, 11.87, 10.49], [1.78, 14.44, 10.33], [1.78, 10.3, 12.17], [0.0, 11.34, 12.17], [0.0, 13.92, 12.17], [0.0, 12.88, 13.96], [1.78, 11.84, 13.96], [1.78, 14.42, 13.96], [1.78, 10.3, 15.74], [0.0, 11.34, 15.74], [0.0, 13.92, 15.74], [0.0, 12.88, 17.52], [1.78, 11.84, 17.52], [1.78, 14.42, 17.52], [1.78, 10.3, 19.3], [0.0, 11.34, 19.3], [0.0, 13.92, 19.3], [0.0, 12.82, 20.97], [1.79, 11.86, 20.98], [1.8, 14.43, 21.11], [1.81, 9.85, 23.21], [0.02, 11.03, 22.94], [0.04, 13.66, 22.87], [0.04, 12.4, 24.43], [1.82, 11.26, 24.79], [1.86, 13.7, 24.64], [3.56, 17.5, 7.01], [1.78, 16.37, 6.67], [1.78, 18.8, 6.73], [1.78, 14.98, 8.27], [0.0, 16.15, 8.52], [3.56, 18.77, 8.57], [0.0, 17.98, 10.5], [1.78, 17.02, 10.49], [1.78, 19.59, 10.33], [1.78, 15.46, 12.17], [0.0, 16.5, 12.17], [0.0, 19.07, 12.17], [0.0, 18.03, 13.96], [1.78, 16.99, 13.96], [1.78, 19.57, 13.96], [1.78, 15.46, 15.74], [0.0, 16.5, 15.74], [0.0, 19.07, 15.74], [0.0, 18.03, 17.52], [1.78, 16.99, 17.52], [1.78, 19.57, 17.52], [1.78, 15.46, 19.3], [0.0, 16.5, 19.3], [0.0, 19.07, 19.3], [0.0, 17.99, 21.0], [1.78, 17.02, 21.0], [1.77, 19.59, 21.15], [1.79, 15.04, 23.12], [3.56, 16.21, 22.93], [3.54, 18.8, 22.93], [3.54, 17.52, 24.5], [1.75, 16.39, 24.77], [1.76, 18.84, 24.77], [0.9, 9.94, 39.42], [2.67, 6.64, 38.67], [2.68, 13.53, 38.6], [2.68, 10.9, 37.5], [0.89, 8.32, 37.14], [2.67, 15.69, 36.79], [0.9, 13.11, 36.48], [0.9, 10.5, 35.37], [2.67, 7.07, 35.25], [2.68, 14.04, 34.55], [2.68, 9.56, 32.12], [2.68, 16.56, 31.42], [0.85, 13.11, 31.39], [0.88, 10.44, 30.16], [2.66, 7.95, 29.88], [0.88, 15.24, 29.58], [2.62, 12.69, 29.31], [2.66, 10.06, 28.03], [0.85, 6.63, 28.02], [0.84, 13.61, 27.37], [2.68, 20.24, 39.42], [0.89, 16.95, 38.67], [0.9, 3.22, 38.6], [0.89, 0.6, 37.5], [2.67, 18.63, 37.14], [0.89, 5.38, 36.79], [2.68, 2.8, 36.48], [2.68, 0.19, 35.37], [0.89, 17.37, 35.25], [0.9, 3.74, 34.55], [0.9, 19.86, 32.12], [0.89, 6.25, 31.42], [2.72, 2.8, 31.39], [2.69, 0.14, 30.16], [0.92, 18.26, 29.88], [2.69, 4.93, 29.58], [0.95, 2.39, 29.31], [0.91, 20.36, 28.03], [2.72, 16.94, 28.02], [2.73, 3.3, 27.37]], "largest_force_eV_per_A": 0.031}, "run_times": ["structure search with the learned potential PET-MAD and D3 (172 atoms): 541 s on 16 vCPUs (AMD EPYC).", "r²SCAN+rVV10 potentials and edges of a bulk crystal in our DFT code (6 atoms): 4 s on 16 vCPUs (AMD EPYC).", "HSE06 band edges of a bulk crystal in our DFT code (6 atoms): 7 s on 16 vCPUs (AMD EPYC).", "r²SCAN+rVV10 relaxation of a slab in our DFT code, 3 runs (40 to 172 atoms): 222 to 1,948 s each on 16 vCPUs (Intel Xeon).", "r²SCAN+rVV10 single point of a slab in our DFT code (172 atoms): 403 s on 60 vCPUs (Intel Xeon).", "r²SCAN+rVV10 single point of a slab in our DFT code, 2 runs (40 to 132 atoms): 39 to 417 s each on 16 vCPUs (AMD EPYC, Intel Xeon)."]}